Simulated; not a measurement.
{"series": "Local modes of Si_In–v_P in zinc-blende InP, by charge", "what_changes": "the charge", "about": "These values are gathered from the members' own records, and the series may have further members that aren't given here. A pair of members is compared in the methods that have both. The methods disagree on it if two put it in opposite orders, each by more than any stated margin, and it's otherwise too close to tell if one is within that margin. Signs are counted likewise. A percentage is null where the mean size is within the margin. Agreement between methods doesn't show that they're right.", "quantities": [{"quantity": "the harmonic wavenumber of the highest local vibrational mode of the defect's light atoms and their neighbours, in cm⁻¹", "methods_and_checks": ["Plane-wave PAW DFT in VASP, by finite displacements, in cells of 64 to 224 sites. Each method relaxes the defect itself, on one fixed lattice. A mode counts as local only outside the host's phonon bands, so a defect with none may still vibrate faster than one whose mode lies in a gap between them. Another method's value is for the mode that is highest in r²SCAN, though it may not be that method's own highest. It's r²SCAN's value times their ratio, which may be from a smaller cell or fewer k-points. A small v is a vacancy. For modes of heavier atoms, r²SCAN passed a check against 45 measured lines in semiconductors, with none in an oxide. It found no mode for one. Its harmonic values of the rest were 2.0% off on average and 9% at worst, and its changes between defects in one host were 8% off, with the right sign in 269 of the 270 that were over 3%. HSE06 was about 2% off, and PBEsol and RPBE 3 to 4% too low."], "members": [{"member": "0", "note": "In r²SCAN it lies 10% above the host's phonon bands. The light atom with the largest share is Si (40%), which is nearest to P at 2.36 Å and P at 2.36 Å.", "r²SCAN": 376.0, "HSE06": 381.0, "PBEsol": 368.0, "RPBE": 379.0}, {"member": "+1", "note": "In r²SCAN it lies 24% above the host's phonon bands. The light atom with the largest share is Si (56%), which is nearest to P at 2.29 Å and P at 2.29 Å.", "r²SCAN": 425.0, "HSE06": 430.0, "PBEsol": 410.0, "RPBE": 426.0}], "agreement": {"margin": 10.0, "all methods": {"on_each_member's_sign": {"agree": 2, "disagree": 0}, "on_each_pair's_order": {"agree": 1, "disagree": 0}}, "HSE06 against r²SCAN": {"on_each_member's_sign": {"agree": 2, "disagree": 0}, "on_each_pair's_order": {"agree": 1, "disagree": 0}, "mean_difference": 5.0, "mean_absolute_difference_as_percent_of_the_mean_size": 1.2, "mean_absolute_difference_in_changes_between_members_as_percent_of_their_mean_size": 0.0}, "PBEsol against r²SCAN": {"on_each_member's_sign": {"agree": 2, "disagree": 0}, "on_each_pair's_order": {"agree": 1, "disagree": 0}, "mean_difference": -11.5, "mean_absolute_difference_as_percent_of_the_mean_size": 2.9, "mean_absolute_difference_in_changes_between_members_as_percent_of_their_mean_size": 14.3}, "RPBE against r²SCAN": {"on_each_member's_sign": {"agree": 2, "disagree": 0}, "on_each_pair's_order": {"agree": 1, "disagree": 0}, "mean_difference": 2.0, "mean_absolute_difference_as_percent_of_the_mean_size": 0.5, "mean_absolute_difference_in_changes_between_members_as_percent_of_their_mean_size": 4.1}}}]}